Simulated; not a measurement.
{"formula": "CaAu2F12", "space_group": "C2", "property": "infrared spectrum", "method": {"name": "r²SCAN+rVV10, from the harmonic vibrations at Γ and the Born charges, with the response to a field in r²SCAN", "program": "dft", "known_error": "In our tests of r²SCAN on 200 measured infrared and Raman lines of 41 crystals, half of the frequencies were within 1.6% and nine in ten within 7%, soft ones worst, but no intensity was compared with a measurement."}, "notes": ["By symmetry, the optical modes are 21A + 21B, seen in both Raman and infrared spectra.", "Only a few kinds of bond are examined in naming a mode's motion, so it may also stretch others.", "The lines are at their harmonic, transverse frequencies. Stability away from Γ wasn't calculated. Intensities are areas, averaged over directions and for a mole of the formula as it's written. A relative one has the largest as 100. Brackets give the direction of the field that is absorbed. Only the main shares of the kinetic energy are given.", "The values leave out spin–orbit coupling.", "The remaining notes are on the crystal's structure and ground state.", "In our tests on compounds of Rh, Ir, Pd, Pt or Au with oxygen or a halogen, the gap in r²SCAN+rVV10 was typically 30 to 50% narrower than HSE06's, which may itself be too wide."], "values": {"infrared_active_lines": 42, "strongest_line_cm-1": 569, "its_intensity_km_per_mol": 530, "total_intensity_km_per_mol": 2465, "highest_polar_longitudinal_frequency_cm-1": 677, "lines": [{"frequency_cm-1": 45, "symmetry": "B (⊥ b)", "relative_intensity": 0, "raman_active": true, "kinetic_energy": "Au 58%, F 42%", "motion": "shifts AuF₆ groups"}, {"frequency_cm-1": 47, "symmetry": "A (∥ b)", "relative_intensity": 0, "raman_active": true, "kinetic_energy": "Au 56%, F 44%", "motion": "shifts AuF₆ groups"}, {"frequency_cm-1": 69, "symmetry": "A (∥ b)", "relative_intensity": 0, "raman_active": true, "kinetic_energy": "Au 55%, F 45%", "motion": "shifts AuF₆ groups"}, {"frequency_cm-1": 75, "symmetry": "B (⊥ b)", "relative_intensity": 1, "raman_active": true, "kinetic_energy": "F 88%", "motion": "turns AuF₆ groups"}, {"frequency_cm-1": 84, "symmetry": "B (⊥ b)", "relative_intensity": 1, "raman_active": true, "kinetic_energy": "F 89%", "motion": "turns AuF₆ groups"}, {"frequency_cm-1": 88, "symmetry": "A (∥ b)", "relative_intensity": 1, "raman_active": true, "kinetic_energy": "F 86%", "motion": "turns AuF₆ groups"}, {"frequency_cm-1": 102, "symmetry": "A (∥ b)", "relative_intensity": 0, "raman_active": true, "kinetic_energy": "F 92%", "motion": "turns AuF₆ groups"}, {"frequency_cm-1": 105, "symmetry": "B (⊥ b)", "relative_intensity": 0, "raman_active": true, "kinetic_energy": "F 94%", "motion": "turns AuF₆ groups"}, {"frequency_cm-1": 132, "symmetry": "A (∥ b)", "relative_intensity": 0, "raman_active": true, "kinetic_energy": "F 89%", "motion": "turns AuF₆ groups"}, {"frequency_cm-1": 179, "symmetry": "B (⊥ b)", "relative_intensity": 9, "raman_active": true, "kinetic_energy": "F 54%, Ca 44%"}, {"frequency_cm-1": 180, "symmetry": "A (∥ b)", "relative_intensity": 10, "raman_active": true, "kinetic_energy": "F 50%, Ca 47%"}, {"frequency_cm-1": 192, "symmetry": "B (⊥ b)", "relative_intensity": 3, "raman_active": true, "kinetic_energy": "F 78%, Ca 21%", "motion": "bends AuF₆ groups"}, {"frequency_cm-1": 207, "symmetry": "B (⊥ b)", "relative_intensity": 0, "raman_active": true, "kinetic_energy": "F 98%", "motion": "bends AuF₆ groups"}, {"frequency_cm-1": 212, "symmetry": "A (∥ b)", "relative_intensity": 2, "raman_active": true, "kinetic_energy": "F 96%", "motion": "bends AuF₆ groups"}, {"frequency_cm-1": 214, "symmetry": "B (⊥ b)", "relative_intensity": 3, "raman_active": true, "kinetic_energy": "F 91%", "motion": "bends AuF₆ groups"}, {"frequency_cm-1": 220, "symmetry": "A (∥ b)", "relative_intensity": 0, "raman_active": true, "kinetic_energy": "F 95%", "motion": "bends AuF₆ groups"}, {"frequency_cm-1": 220, "symmetry": "B (⊥ b)", "relative_intensity": 4, "raman_active": true, "kinetic_energy": "F 90%", "motion": "bends AuF₆ groups"}, {"frequency_cm-1": 229, "symmetry": "A (∥ b)", "relative_intensity": 0, "raman_active": true, "kinetic_energy": "F 96%", "motion": "bends AuF₆ groups"}, {"frequency_cm-1": 230, "symmetry": "B (⊥ b)", "relative_intensity": 0, "raman_active": true, "kinetic_energy": "F 94%", "motion": "bends AuF₆ groups"}, {"frequency_cm-1": 239, "symmetry": "A (∥ b)", "relative_intensity": 0, "raman_active": true, "kinetic_energy": "F 98%", "motion": "bends AuF₆ groups"}, {"frequency_cm-1": 245, "symmetry": "B (⊥ b)", "relative_intensity": 0, "raman_active": true, "kinetic_energy": "F 80%", "motion": "bends AuF₆ groups"}, {"frequency_cm-1": 245, "symmetry": "A (∥ b)", "relative_intensity": 0, "raman_active": true, "kinetic_energy": "F 81%", "motion": "bends AuF₆ groups"}, {"frequency_cm-1": 259, "symmetry": "B (⊥ b)", "relative_intensity": 3, "raman_active": true, "kinetic_energy": "F 79%, Au 20%", "motion": "bends AuF₆ groups"}, {"frequency_cm-1": 268, "symmetry": "A (∥ b)", "relative_intensity": 0, "raman_active": true, "kinetic_energy": "F 86%", "motion": "bends AuF₆ groups"}, {"frequency_cm-1": 286, "symmetry": "A (∥ b)", "relative_intensity": 0, "raman_active": true, "kinetic_energy": "F 98%", "motion": "bends AuF₆ groups"}, {"frequency_cm-1": 290, "symmetry": "B (⊥ b)", "relative_intensity": 2, "raman_active": true, "kinetic_energy": "F 87%", "motion": "bends AuF₆ groups"}, {"frequency_cm-1": 292, "symmetry": "A (∥ b)", "relative_intensity": 2, "raman_active": true, "kinetic_energy": "F 89%", "motion": "bends AuF₆ groups"}, {"frequency_cm-1": 312, "symmetry": "A (∥ b)", "relative_intensity": 19, "raman_active": true, "kinetic_energy": "F 71%, Ca 21%", "motion": "bends AuF₆ groups"}, {"frequency_cm-1": 315, "symmetry": "B (⊥ b)", "relative_intensity": 21, "raman_active": true, "kinetic_energy": "F 70%, Ca 23%", "motion": "bends AuF₆ groups"}, {"frequency_cm-1": 333, "symmetry": "B (⊥ b)", "relative_intensity": 28, "raman_active": true, "kinetic_energy": "F 50%, Ca 48%"}, {"frequency_cm-1": 552, "symmetry": "A (∥ b)", "relative_intensity": 47, "raman_active": true, "kinetic_energy": "F 94%", "motion": "stretches Au–F antisymmetrically"}, {"frequency_cm-1": 553, "symmetry": "B (⊥ b)", "relative_intensity": 36, "raman_active": true, "kinetic_energy": "F 94%", "motion": "stretches Au–F antisymmetrically"}, {"frequency_cm-1": 557, "symmetry": "B (⊥ b)", "relative_intensity": 38, "raman_active": true, "kinetic_energy": "F 95%", "motion": "stretches Au–F antisymmetrically"}, {"frequency_cm-1": 557, "symmetry": "A (∥ b)", "relative_intensity": 27, "raman_active": true, "kinetic_energy": "F 95%", "motion": "stretches Au–F antisymmetrically"}, {"frequency_cm-1": 569, "symmetry": "B (⊥ b)", "relative_intensity": 100, "raman_active": true, "kinetic_energy": "F 93%", "motion": "stretches Au–F"}, {"frequency_cm-1": 598, "symmetry": "A (∥ b)", "relative_intensity": 0, "raman_active": true, "kinetic_energy": "F 98%", "motion": "stretches Au–F symmetrically"}, {"frequency_cm-1": 656, "symmetry": "B (⊥ b)", "relative_intensity": 29, "raman_active": true, "kinetic_energy": "F 88%", "motion": "stretches Au–F"}, {"frequency_cm-1": 657, "symmetry": "B (⊥ b)", "relative_intensity": 5, "raman_active": true, "kinetic_energy": "F 89%", "motion": "stretches Au–F antisymmetrically"}, {"frequency_cm-1": 657, "symmetry": "A (∥ b)", "relative_intensity": 35, "raman_active": true, "kinetic_energy": "F 88%", "motion": "stretches Au–F antisymmetrically"}, {"frequency_cm-1": 658, "symmetry": "A (∥ b)", "relative_intensity": 0, "raman_active": true, "kinetic_energy": "F 89%", "motion": "stretches Au–F antisymmetrically"}, {"frequency_cm-1": 658, "symmetry": "B (⊥ b)", "relative_intensity": 35, "raman_active": true, "kinetic_energy": "F 89%", "motion": "stretches Au–F antisymmetrically"}, {"frequency_cm-1": 676, "symmetry": "A (∥ b)", "relative_intensity": 0, "raman_active": true, "kinetic_energy": "F 85%, Au 15%", "motion": "stretches Au–F antisymmetrically"}]}, "structure": {"cell": {"a": 5.104, "b": 8.717, "c": 9.591, "beta": 100.35}, "sites": [["Ca", "2a", 0, 0, 0], ["Au", "4c", 0.0849, 0.6629, 0.2642], ["F", "4c", 0.0921, 0.5033, 0.8614], ["F", "4c", 0.1221, 0.8126, 0.8616], ["F", "4c", 0.146, 0.1734, 0.8567], ["F", "4c", 0.1865, 0.6542, 0.6277], ["F", "4c", 0.2171, 0.0135, 0.6218], ["F", "4c", 0.2414, 0.32, 0.6213]], "relaxed_in": "r²SCAN+rVV10", "starting_structure": "a guess, made by putting other elements into another crystal's structure, and relaxing or resizing it with learned potentials"}, "ground_state": {"method": "r²SCAN+rVV10", "program": "dft", "energy_above_hull_meV_per_atom": 0, "magnetic_order": "none"}, "notes_on_the_results": {"notes": ["The Born charges, as means over directions and each element's atoms, are 2.70 for Ca, 2.95 for Au and −0.72 for F. A line's dipole needn't follow from the mean Born charges, since their principal values run from −2.03 to −0.21 for F.", "The remaining notes are on the crystal's structure and ground state.", "The crystal's relaxation began in space group P1 with 15 atoms in the primitive cell, and ended within 0.03 Å of the higher symmetry of space group C2.", "An estimate puts this formula's other structure higher. It rests on a stored DFT result in the DFT code's r²SCAN, shifted by a fit to the scale of the DFT code's r²SCAN+rVV10. Only the shift depends on a structure that a learned potential relaxed."]}, "run_times": {"this_property": ["r²SCAN+rVV10 finite-difference Γ-point phonons with their ground state (15 atoms, 96 k-points): 15 min on 16 vCPUs (Intel Xeon).", "r²SCAN DFPT permittivity and Born charges with their ground state (15 atoms, 96 k-points, further k-points of its own for the field's response): 52 s on 16 vCPUs (Intel Xeon).", "Together these used 4.3 vCPU-hours."]}}